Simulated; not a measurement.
{"film": "amorphous In–Ga–Zn oxide (In:Ga:Zn = 1:1:2)", "defect": "an oxygen vacancy", "series": "Oxygen vacancies in amorphous In–Ga–Zn oxide (In:Ga:Zn = 1:1:2), from site to site", "method": "Plane-wave PAW DFT in our DFT code, at the one k-point (¼, ¼, ¼) and at the film's own fixed lattice. r²SCAN found the structures, with the middle of a smooth cutoff at 330 eV in the searches and then at 540 eV. HSE06, DD-PBE0 and HISS are single points at those structures, at 510 eV. DD-PBE0 has 1/ε∞ = 0.28 of exact exchange, by the film's calculated ε∞, and HISS is a double range-separated hybrid. An even number of electrons was relaxed without spin, and then tested for a lower magnetic state in r²SCAN, but in the hybrids only at saddles with a narrow gap. \"HSE06, relaxed\" is no single point, but has each structure converged again in HSE06. At each charge DFT relaxed starting structures about the site, and for a full shell that stayed there a learned potential proposed more. The lowest form at the site was taken, which needn't be the lowest in the cell. Where hops were searched, it then settled, step by step, into any lower minimum that it reaches with its electrons kept, either over less than 0.2 eV or, if that minimum is no hop away, by a way no higher than its lowest hop. Values are for the settled form unless they say otherwise. A vacancy lies at that O site of the perfect film which is left over when all O are matched to those by the least movement, so it can move while trapped electrons stay on some of the same metals. An ionised one often settles at another site, and its main level then includes that move. Annealing, which wasn't done, would let an ionised one find lower sites and the glass close up further about it, and so raise its levels. A hop moves an O or H by over 1.5 Å to another site, or changes what an H is bonded to. It keeps any trapped electrons at every minimum and saddle on its way, and in r²SCAN has a barrier back of at least 0.15 eV. Its barrier is r²SCAN's highest saddle over the start, with no zero-point energy or correction for images. Where it has several, those within 0.1 eV of that one were tested too, and some lower ones, as where its prefactor is large. Its rate adds the waiting time over any of them that lengthens the wait by a quarter or more in some method. An untested one may still be the slowest. A rate is along that one way, and counts no time in any minimum but the start. A hop's end may fall further. A single hop may be undone, so these aren't the activation energies of diffusion. Climbing-image nudged elastic bands (NEBs) ran towards the likeliest neighbouring minima. A saddle was sought at each hump, and any that converged was relaxed down both sides, until saddles, or NEBs with no hump, joined the two ends, or a few rounds had run. The lowest hops found are given, with each sort of end in turn. Rates are from harmonic transition-state theory with quantum modes and no thermal expansion, times Skodje and Truhlar's tunnelling factor for a parabolic barrier. A prefactor is one saddle's rate divided by exp(−barrier/kT), so it includes the zero-point energy, which the barrier leaves out. Every method's rate has r²SCAN's prefactor, in which any other mode within 15 cm⁻¹ of zero counts as 15. The modes are the whole cell's, at the lower cutoff. Structures and charges are r²SCAN's. In, Ga and Zn count as bonded to O within 2.65, 2.35 and 2.5 Å, and to H within 2.45, 2.2 and 2.25. A bond to O is broken or made if it passes that by 0.15 Å on both sides. Coordinates are in Å from the O, the vacant site, the H or the middle of two H.", "film's_making": "The film is modelled by 8 cubic, periodic and stoichiometric cells of 162 atoms, with no surface and no hydrogen of their own. A learned potential cooled each from a melt, at 30 K/ps from 1,900 to 700 K, at no pressure. Most compositions were cooled more slowly, but those like this one then tend to crystallise. r²SCAN relaxed the cells to zero pressure, though a cube keeps a shear stress of about 1 GPa, and aged them: it put a vacancy (neutral, and +2) or a proton at each O, or a hydride beside each metal atom, relaxed, undid that and relaxed again, and kept any form that was over 0.04 eV lower with no O–O or metal–metal bond. A wider search can still find lower ones. A sputtered or ALD film isn't made so, and its structure may differ.", "known_errors": "At 34 sites r²SCAN's search was repeated with twice the effort and another seed. Of their 50 lowest barriers, 37 stayed within 0.05 eV. The rest moved by a median of 24%, and three several-fold, mostly as the defect began in another form. At the full cutoff and with opposite finite differences, 12 hops' r²SCAN prefactors moved by 0.08 of a decade (root mean square; 20%), but the harmonic approximation itself wasn't tested. Converged again in cells eight times as large, in r²SCAN at the lower cutoff, 61 barriers moved by 0.10 eV (root mean square; 12% of their mean), and most where the defect rearranges the film widely. Nine more had saddles whose filled level lay over r²SCAN's conduction edge or within 0.3 eV of it, and at least four of those ionised. Even with their electrons kept at the defect, the nine fell by 25% on average (17% in HSE06 at those structures), and two by over 75%. At the same structures, 31 r²SCAN barriers differed in VASP by 0.05 eV (root mean square; 6%). Against the RPA at the same structures, 36 barriers of defects with H were on average 12% lower in r²SCAN, and 7 to 8% in HSE06 and DD-PBE0, while HISS's scattered by 12%. For 24 of bare vacancies, the root mean square difference was 5% in HSE06 and DD-PBE0, 10% in r²SCAN and 14% in HISS. ", "lab_check": "We found no measured barrier or rate that is known to be this defect's, so these values are unchecked. Models of films' anneals and transistors' drift that were built on like calculations have missed their tests against measurements.", "cell": {"atoms": "In18 Ga18 Zn36 O90", "side_Å": 12.79, "film's_density_g/cm³": 5.67}, "site": "cell 2, site 153 (InGaZn2), an O that was chosen at random, apart from its cell's others", "charges": [{"charge": "+2", "start": {"vacant_O_site_in_the_perfect_film": {"its_metals_(and_how_many_O_each_has)": "Ga at 1.89 Å (4 O), Zn at 2.03 Å (4 O), Zn at 2.05 Å (5 O), In at 2.15 Å (5 O)", "Bader_charge_e": -1.31, "electron's_potential_energy_over_the_mean_at_O_eV": -0.27}}, "search": "13 relaxations at neighbouring places, 37 NEBs and 35 saddles", "hops": [{"hop": "the vacancy moves", "saddles_on_the_way": 1, "film's_change": {"furthest_move": "O by 2.22 Å", "move_over_0.5_Å": "4 O", "bonds_broken": "1 In–O and 2 Zn–O", "bonds_made": "3 Zn–O"}, "saddle": {"its_unstable_mode_moves_most": "O", "moving_O's_metals": "Zn at 1.90 Å (4 O), In at 2.01 Å (5 O), Zn at 2.02 Å (4 O)", "atoms_within_3.5_Å_of_the_moving_O_xyz": "O 0.00 0.00 0.00; Zn 1.82 0.51 -0.20; In -1.47 0.58 1.23; Zn -0.78 -1.72 -0.71; O 1.98 -1.40 -0.75; Zn 1.16 -1.99 1.20; O -2.30 -1.29 0.54; O -1.32 2.75 1.12; O 2.14 2.11 -1.31; O -0.24 -3.23 0.56", "imaginary_wavenumber_cm⁻¹": 130}, "end": {"metals_about_the_emptied_site": "InGaZn2"}, "end_over_the_start_eV": {"r²SCAN": -0.32, "HSE06": -0.45, "DD-PBE0": -0.49, "HISS": -0.64, "HSE06, relaxed": -0.45}, "barrier_eV": {"r²SCAN": 0.44, "HSE06": 0.37, "DD-PBE0": 0.35, "HISS": 0.34, "HSE06, relaxed": 0.38}, "barrier's_range_across_methods": {"eV": 0.1, "percent_of_their_mean": 28}, "zero-point_change_eV": 0.01, "rates": {"100 °C": {"prefactor_THz": 1.5, "log10_of_the_rate_per_second": {"r²SCAN": 6.2, "HSE06": 7.2, "DD-PBE0": 7.4, "HISS": 7.6, "HSE06, relaxed": 7.1}, "range_in_decades": 1.4}, "250 °C": {"prefactor_THz": 1.7, "log10_of_the_rate_per_second": {"r²SCAN": 8.0, "HSE06": 8.7, "DD-PBE0": 8.8, "HISS": 9.0, "HSE06, relaxed": 8.6}, "range_in_decades": 1.0}, "400 °C": {"prefactor_THz": 1.8, "log10_of_the_rate_per_second": {"r²SCAN": 8.9, "HSE06": 9.5, "DD-PBE0": 9.6, "HISS": 9.7, "HSE06, relaxed": 9.4}, "range_in_decades": 0.8}}}, {"hop": "the vacancy moves", "saddles_on_the_way": 1, "film's_change": {"furthest_move": "O by 2.78 Å", "move_over_0.5_Å": "8 O, 1 Ga, 6 Zn and 1 In", "bonds_broken": "2 In–O, 2 Ga–O and 5 Zn–O", "bonds_made": "1 In–O, 1 Ga–O and 7 Zn–O"}, "saddle": {"its_unstable_mode_moves_most": "O", "moving_O's_metals": "Zn at 2.08 Å (4 O), In at 2.13 Å (5 O), In at 2.15 Å (5 O)", "atoms_within_3.5_Å_of_the_moving_O_xyz": "O 0.00 0.00 0.00; Zn -1.45 1.40 0.50; In -0.98 -0.08 -1.89; In 0.84 -1.31 1.48; O 2.54 0.09 1.01; Ga 2.56 0.94 -0.60; O -2.74 0.17 -0.57; O -0.80 2.02 -1.93; O -0.10 2.73 1.07; O 0.58 -2.91 0.21; Zn 0.67 1.71 2.63; O 0.88 -0.17 3.22; Zn 0.39 3.23 -0.79; O -1.75 -2.00 -2.20", "imaginary_wavenumber_cm⁻¹": 100}, "end": {"metals_about_the_emptied_site": "In2Zn2"}, "end_over_the_start_eV": {"r²SCAN": -1.22, "HSE06": -1.21, "DD-PBE0": -1.2, "HISS": -1.2, "HSE06, relaxed": -1.21}, "barrier_eV": {"r²SCAN": 0.65, "HSE06": 0.76, "DD-PBE0": 0.78, "HISS": 0.84, "HSE06, relaxed": 0.75}, "barrier's_range_across_methods": {"eV": 0.19, "percent_of_their_mean": 25}, "zero-point_change_eV": -0.03, "rates": {"100 °C": {"prefactor_THz": 16.0, "log10_of_the_rate_per_second": {"r²SCAN": 4.4, "HSE06": 2.9, "DD-PBE0": 2.6, "HISS": 1.8, "HSE06, relaxed": 3.0}, "range_in_decades": 2.6}, "250 °C": {"prefactor_THz": 14.0, "log10_of_the_rate_per_second": {"r²SCAN": 6.9, "HSE06": 5.8, "DD-PBE0": 5.6, "HISS": 5.0, "HSE06, relaxed": 5.9}, "range_in_decades": 1.8}, "400 °C": {"prefactor_THz": 14.0, "log10_of_the_rate_per_second": {"r²SCAN": 8.3, "HSE06": 7.5, "DD-PBE0": 7.3, "HISS": 6.8, "HSE06, relaxed": 7.5}, "range_in_decades": 1.4}}}, {"hop": "the vacancy moves", "saddles_on_the_way": 4, "at_the_highest": "a rearrangement on the way", "film's_change": {"furthest_move": "O by 2.37 Å", "move_over_0.5_Å": "1 O, 1 In and 1 Zn", "bonds_broken": "2 In–O and 2 Zn–O", "bonds_made": "2 In–O and 3 Zn–O"}, "saddle": {"its_unstable_mode_moves_most": "O", "moving_O's_metals": "Zn at 1.94 Å (4 O), In at 2.07 Å (6 O), In at 2.22 Å (6 O)", "atoms_within_3.5_Å_of_the_moving_O_xyz": "O 0.00 0.00 0.00; Zn 1.33 -0.68 -1.25; In 0.28 0.67 1.94; In -1.65 -1.41 -0.48; O -0.11 -1.81 -2.08; O -1.13 2.20 1.56; O -2.13 0.13 -2.10; In -1.37 2.00 -1.79; O -2.79 -0.67 1.24; O 2.98 -1.11 -0.27; Zn 2.32 -1.90 1.32; O 1.99 2.43 1.16; O 2.03 -0.59 2.67; O -1.21 -3.16 0.66", "imaginary_wavenumber_cm⁻¹": 57}, "end": {"metals_about_the_emptied_site": "In2Zn2"}, "end_over_the_start_eV": {"r²SCAN": 0.25, "HSE06": 0.22, "DD-PBE0": 0.21, "HISS": 0.17, "HSE06, relaxed": 0.23}, "barrier_eV": {"r²SCAN": 0.77, "HSE06": 0.85, "DD-PBE0": 0.87, "HISS": 0.9, "HSE06, relaxed": 0.86}, "barrier's_range_across_methods": {"eV": 0.13, "percent_of_their_mean": 15}, "zero-point_change_eV": -0.02, "rates": {"100 °C": {"prefactor_THz": 25.0, "log10_of_the_rate_per_second": {"r²SCAN": 3.0, "HSE06": 1.8, "DD-PBE0": 1.6, "HISS": 1.2, "HSE06, relaxed": 1.8}, "range_in_decades": 1.8}, "250 °C": {"prefactor_THz": 25.0, "log10_of_the_rate_per_second": {"r²SCAN": 6.0, "HSE06": 5.2, "DD-PBE0": 5.0, "HISS": 4.7, "HSE06, relaxed": 5.1}, "range_in_decades": 1.3}, "400 °C": {"prefactor_THz": 25.0, "log10_of_the_rate_per_second": {"r²SCAN": 7.6, "HSE06": 7.0, "DD-PBE0": 6.9, "HISS": 6.7, "HSE06, relaxed": 7.0}, "range_in_decades": 1.0}}}]}, {"charge": "0", "start": {"vacant_O_site_in_the_perfect_film": {"its_metals_(and_how_many_O_each_has)": "Ga at 1.89 Å (4 O), Zn at 2.03 Å (4 O), Zn at 2.05 Å (5 O), In at 2.15 Å (5 O)", "Bader_charge_e": -1.31, "electron's_potential_energy_over_the_mean_at_O_eV": -0.27}, "trapped_electrons": {"of_the_highest_filled_level": "Ga with 3 O has 15% (and gains 0.57 e), Zn with 3 O has 10% (and gains 0.29 e), In with 5 O has 10% (and gains 0.36 e)", "closest_of_those_metals": "Ga–Zn at 2.55 Å, against 2.93 in the perfect film"}}, "search": "14 relaxations at neighbouring places, 20 NEBs and 17 saddles", "ionising": "It can give electrons to the conduction band. In r²SCAN the lowest such way found has its top 0.74 eV over the start. That is only an upper bound, and has no rate, since the band lies well over its true edge at this k-point.", "hops": "None with a converged saddle and its electrons trapped all the way was found within about 3.5 eV, which doesn't show that there is none."}], "note_on_the_runs": "A run of rough relaxations has up to four, with the time of all and the steps of the longest.", "run_times": ["rough r²SCAN relaxations of a search, in our DFT code, 8 runs (161 atoms): 87 to 459 s each on 8 vCPUs (AMD EPYC, Intel Xeon).", "rough r²SCAN bands, with their saddles and descents, in our DFT code, 57 runs (161 atoms): 108 to 1,440 s each on 8 vCPUs (AMD EPYC, Intel Xeon).", "r²SCAN saddle search and single point, in our DFT code, 4 runs (161 atoms): 186 to 253 s each on 8 vCPUs (AMD EPYC).", "single points in HSE06, DD-PBE0, HISS, with the search for lower states, in our DFT code, 6 runs (161 atoms): 39 to 58 s each on one H200.", "HSE06 saddle search and single point, in our DFT code, 3 runs (161 atoms): 26 to 30 s each on one H200.", "r²SCAN relaxation and single point, in our DFT code, 3 runs (161 atoms): 178 to 270 s each on 8 vCPUs (AMD EPYC).", "HSE06 relaxation and single point, in our DFT code, 3 runs (161 atoms): 23 to 27 s each on one H200.", "the whole cell's rough r²SCAN force constants, by finite differences, in our DFT code, 4 runs (161 atoms): 149 to 177 s each on one H200.", "the whole cell's rough r²SCAN force constants, by finite differences, in our DFT code (161 atoms): 205 s on one H100.", "single points in r²SCAN, HSE06, DD-PBE0, HISS, with the search for lower states, in our DFT code, 2 runs (161 atoms): 39 to 40 s each on one H100."]}